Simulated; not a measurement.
{"reaction": "MoH2Cp2 + B(OH)(OSiH3)2 → MoH(OB(OSiH3)2)Cp2 + H2", "site": "B(OH)(OSiH3)2 stands for boron's hydroxyl. The surface is silica.", "what": "Exchange. It breaks Mo–H and H–O, and makes Mo–O and H–H.", "abbreviations": {"Cp": "cyclopentadienyl, C5H5"}, "about": "In area-selective deposition, unwanted growth often starts at a few sites or flaws of the surface that should stay bare. This is one first reaction at such a site, of a precursor, a fragment of one, an inhibitor, a co-reactant or a by-product. The second reactant is a small molecule that stands for one site of a surface, and its other groups only cap the bonds that would go on into the solid. It's free in the gas, so it lacks the solid's stiffness, crowding and neighbouring sites, and a cap that bends round and binds can set a value or a trend. Each molecule is taken as a monomer, though some dimerise, as many of Al's do. The entropies and rates are those of two free molecules, so they don't give a chance of sticking to a surface. The reaction was listed by rule, so the same pair may react faster in another way, and its molecules may never have been made. A complex may be held by a cap, and needn't be the lowest. Formulas show which atoms were joined at the start, and no multiple bonds.", "method": {"program": "PySCF 2.15.1, in Gaussian basis sets with density fitting. Elements beyond Kr have scalar-relativistic core potentials, and lighter ones no relativity.", "search": "The learned potential OrbMol-v2 searched each molecule's shapes, conformers and spins. It sought the path from random guesses with the bonds half made, and by drawing the free molecules together, and followed each saddle down on both sides. Isomers of one complex are taken to interconvert freely.", "structures": "The lowest few forms of each molecule and the lowest path's saddles were relaxed in ωB97X-D3(BJ), in def2-TZVP with def2-SVP on C and H. So were that path's intermediates, and the reactants' complex and the deepest one where the potential binds them by over 34 kJ/mol, in one whole spin. That functional also gave the harmonic vibrations (by finite differences), the dipoles, the Mayer bond orders and the Hirshfeld charges, whose free atoms are spherical, spin-restricted Hartree–Fock ones.", "energies": "Single points on those structures in def2-TZVPD, with no counterpoise correction. ωB97M-V is the main method, and each molecule has the spin that is lowest in it. Open shells are unrestricted, and so is a singlet saddle, pair's complex or molecule with a partly filled d shell, where ωB97X-D3(BJ) finds that lower. Those states were tested for stability only in that functional, from which the others start. The d⁰ molecules of Cr, Ru and Os were tested too, unless a doubt says otherwise, but are taken as open shells only where all four functionals prefer that by 8 kJ/mol or more, since exact exchange favours it. Other singlet molecules are restricted and untested. r²SCAN has no exact exchange, and usually puts barriers too low. Spin–orbit coupling is left out, but for the levels of free O, OH and halogen atoms, which are from separate first-order PBE0 runs in our DFT code.", "thermal_terms": "Ideal gases at 1 bar, of rigid rotors with unscaled harmonic vibrations, each in one conformer. The entropy of modes under about 100 cm⁻¹ is damped by Grimme's formula. All the methods share these terms.", "rates": "Transition-state theory from the free reactants over each saddle, with Eckart's tunnelling. That is in series with their meeting, as hard spheres 5 Å across, and with the products' parting, by detailed balance with such a meeting (or for a single product, with its falling apart at kT/h). They're forward rates, in the limit of high pressure, with any complex in a steady state. An error of 10 kJ/mol changes one eightfold at 300 °C. The shared entropies' error can be tenfold too, and isn't in the spread."}, "known_errors": ["Against measurements on small molecules, ωB97M-V missed three of our five marks. Its reaction enthalpies are off by 7 kJ/mol on average (8%) in 27 cases with no transition metal, which passed, and by 20 (24%) in 14 with one, which missed. Its 16 rates of abstraction are off threefold on average, which passed. Its 12 other rates are off twentyfold, and their changes between like cases by 106%, which missed. The worst are its only two of transition metals: Ti(NMe2)4 with NH3 is ten million times too slow, for no known reason, and Fe(CO)4 with H2, which changes spin, 20,000 times too fast. Its 20 activation energies are off by 7 kJ/mol (42%), which missed. In that order CCSD(T), which lacks that Ti case, is off by 6%, 16%, elevenfold, eightfold and 21%. Four more cases have no calculated rate. Nearly all the rates are of silanes and germanes, and none is of Mo, W, Ru, Rh or Ir, nor of an exchange between centres, a silylation, an addition to an oxo or a transfer of O.", "In 47 random cases with a rate, most of them small, a separate search from other random starts gave one over ten times higher in 1 (2%), by 300,000 times, and over ten times lower in 2.", "DFT refines only the potential's lowest saddle for a stage, unless that fails. ", "No site's model was checked against a measurement on a surface. So a small difference between two sites may be chance."], "molecules": {"MoH2Cp2": {"spin": "singlet", "reacting_bonds": ["Mo–H 1.67 Å, order 0.84"], "charges_e": ["Mo +0.35"], "dipole_D": 1.38, "symmetry_number": 2}, "B(OH)(OSiH3)2": {"spin": "singlet", "reacting_bonds": ["H–O 0.96 Å, order 0.91"], "dipole_D": 0.68, "symmetry_number": 1}, "MoH(OB(OSiH3)2)Cp2": {"spin": "singlet", "reacting_bonds": ["Mo–O 2.08 Å, order 0.52"], "charges_e": ["Mo +0.51"], "dipole_D": 5.16, "symmetry_number": 1}, "H2": {"spin": "singlet", "reacting_bonds": ["H–H 0.76 Å, order 1.00"], "dipole_D": 0.0, "symmetry_number": 2}}, "reaction_enthalpy_at_298_K_kJ_mol": {"ωB97M-V": 5.9, "PW6B95-D3(BJ)": 1.5, "PBE0-D3(BJ)": 14.9, "r²SCAN-D4": -2.3, "range": "17.2 kJ/mol, of values near zero", "signs": "differ"}, "of_which_zero_point_kJ_mol": -17.9, "reaction_entropy_at_298_K_J_mol_K": -65.8, "ωB97M-V_reaction_free_energy_at_1_bar_kJ_mol": {"100 °C": 31.1, "200 °C": 38.4, "300 °C": 45.6, "400 °C": 52.6}, "paths": [{"whole_spin": "singlet", "tries": 224, "path": "The lowest found. A lower one may exist.", "stages": [{"imaginary_mode_cm-1": "578i", "enthalpy_over_the_free_reactants_at_298_K_kJ_mol": {"ωB97M-V": 167.9, "PW6B95-D3(BJ)": 161.7, "PBE0-D3(BJ)": 173.1, "r²SCAN-D4": 158.8, "range": "14.3 kJ/mol, 9% of their mean size", "signs": "agree"}, "of_which_zero_point_kJ_mol": -10.0, "entropy_at_298_K_J_mol_K": -172.0, "parting": ["Mo–H 2.32 Å, order 0.23", "H–O 1.79 Å, order 0.00"], "forming": ["Mo–O 2.74 Å, order 0.16", "H–H 0.79 Å, order 0.79"], "other_bonds_between_the_two": ["Mo–H 2.37 Å, order 0.20"], "charge_on_the_first_reactants_atoms_e": 0.61, "structure_Å": "Mo 0.00 0.00 0.00; C -2.12 0.03 0.93; H -2.44 -0.80 1.55; C -2.17 0.09 -0.51; H -2.67 -0.63 -1.15; C -1.53 1.30 -0.94; H -1.46 1.68 -1.96; C -1.09 1.98 0.25; H -0.59 2.95 0.28; C -1.47 1.19 1.37; H -1.18 1.38 2.40; C 0.75 -0.86 -1.90; H 0.69 -0.36 -2.86; C -0.19 -1.77 -1.33; H -1.13 -2.08 -1.80; C 0.33 -2.28 -0.10; H -0.18 -2.93 0.61; C 1.60 -1.70 0.08; H 2.20 -1.81 0.99; C 1.87 -0.82 -1.00; H 2.79 -0.24 -1.13; H 0.95 1.24 -0.52; H 1.56 1.07 1.34; O 0.36 -0.77 2.61; H 1.32 0.56 1.89; B -0.25 -1.70 3.29; O -0.01 -1.92 4.67; Si 1.09 -0.94 5.41; H 2.45 -1.08 4.83; H 0.69 0.49 5.38; H 1.15 -1.37 6.83; O -1.23 -2.58 2.76; Si -1.99 -3.73 3.66; H -2.93 -4.42 2.74; H -1.05 -4.73 4.21; H -2.79 -3.14 4.77"}], "lowest_complexes_found": [{"what": "the reactants' complex", "enthalpy_over_the_free_reactants_at_298_K_kJ_mol": {"ωB97M-V": -36.8, "PW6B95-D3(BJ)": -34.9, "PBE0-D3(BJ)": -37.4, "r²SCAN-D4": -36.8, "range": "2.5 kJ/mol, 7% of their mean size", "signs": "agree"}, "entropy_at_298_K_J_mol_K": -162.9, "parting": ["Mo–H 1.68 Å, order 0.82", "H–O 0.98 Å, order 0.85"], "forming": ["Mo–O 3.65 Å, order 0.00", "H–H 1.77 Å, order 0.06"], "charge_on_the_first_reactants_atoms_e": 0.09}]}], "rates": {"°C": [100, 200, 300, 400], "log10_rate_constant_cm3_per_molecule_and_s": {"ωB97M-V": [-38.9, -33.9, -30.6, -28.2], "PW6B95-D3(BJ)": [-38.1, -33.2, -30.0, -27.8], "PBE0-D3(BJ)": [-39.7, -34.5, -31.1, -28.6], "r²SCAN-D4": [-37.7, -32.9, -29.8, -27.5], "range": [2.0, 1.6, 1.3, 1.1]}, "ωB97M-V_log10_chance_per_collision": [-29.3, -24.3, -21.1, -18.8], "ωB97M-V_limited_at_300_°C_by": "a saddle", "ωB97M-V_tunnelling_factor_at_the_highest_saddle": [1.2, 1.1, 1.1, 1.1]}, "run_times": ["search over shapes, conformers and spins, with the learned potential OrbMol-v2, 3 runs (2 to 23 atoms): 12 to 127 s each on 4 vCPUs (AMD EPYC, Intel Xeon).", "ωB97X-D3(BJ) relaxations and vibrations, and single points in four functionals, in PySCF, 2 runs (13 to 23 atoms): 347 to 2,501 s each on 8 vCPUs (AMD EPYC).", "search over shapes, conformers and spins, with the learned potential OrbMol-v2 (34 atoms): 471 s on 16 vCPUs (AMD EPYC).", "ωB97X-D3(BJ) relaxations and vibrations, and single points in four functionals, in PySCF (34 atoms): 9,943 s on 32 vCPUs (AMD EPYC).", "ωB97X-D3(BJ) relaxations and vibrations, and single points in four functionals, in PySCF (2 atoms): 8 s on 4 vCPUs (AMD EPYC).", "search for a reaction's path, with the learned potential OrbMol-v2, 2 runs (36 atoms): 3,231 to 4,376 s each on 16 vCPUs (AMD EPYC).", "ωB97X-D3(BJ) saddle search and vibrations, and single points in four functionals, in PySCF (36 atoms): 7,687 s on 32 vCPUs (AMD EPYC).", "ωB97X-D3(BJ) relaxation of a complex, its vibrations, and single points in four functionals, in PySCF (36 atoms): 7,961 s on 32 vCPUs (AMD EPYC)."]}